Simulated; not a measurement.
{"series": "Local modes of Be_Ga–P_N in wurtzite GaN, by charge", "what_changes": "the charge", "about": "These values are gathered from the members' own records, and the series may have further members that aren't given here. A pair of members is compared in the methods that have both. The methods disagree on it if two put it in opposite orders, each by more than any stated margin, and it's otherwise too close to tell if one is within that margin. Signs are counted likewise. A percentage is null where the mean size is within the margin. Agreement between methods doesn't show that they're right.", "quantities": [{"quantity": "the harmonic wavenumber of the highest local vibrational mode of the defect's light atoms and their neighbours, in cm⁻¹", "methods_and_checks": ["Plane-wave PAW DFT in VASP, by finite displacements, in cells of 64 to 224 sites. Each method relaxes the defect itself, on one fixed lattice. A mode counts as local only outside the host's phonon bands, so a defect with none may still vibrate faster than one whose mode lies in a gap between them. Another method's value is for the mode that is highest in r²SCAN, though it may not be that method's own highest. It's r²SCAN's value times their ratio, which may be from a smaller cell or fewer k-points. A small v is a vacancy. For modes of heavier atoms, r²SCAN passed a check against 45 measured lines in semiconductors, with none in an oxide. It found no mode for one. Its harmonic values of the rest were 2.0% off on average and 9% at worst, and its changes between defects in one host were 8% off, with the right sign in 269 of the 270 that were over 3%. HSE06 was about 2% off, and PBEsol and RPBE 3 to 4% too low."], "members": [{"member": "0", "note": "In r²SCAN it lies in the gap between the host's phonon bands, from 342 to 538 cm⁻¹. The light atom with the largest share is Be (47%), which is nearest to N at 1.73 Å and N at 1.74 Å.", "r²SCAN": 524.0, "HSE06": 521.0}, {"member": "+1", "note": "In r²SCAN it lies 13% above the host's phonon bands. The light atom with the largest share is Be (58%), which is nearest to N at 1.68 Å and N at 1.68 Å.", "r²SCAN": 838.0, "HSE06": 846.0, "PBEsol": 835.0, "RPBE": 866.0}], "agreement": {"margin": 10.0, "all methods": {"on_each_member's_sign": {"agree": 2, "disagree": 0}, "on_each_pair's_order": {"agree": 1, "disagree": 0}}, "HSE06 against r²SCAN": {"on_each_member's_sign": {"agree": 2, "disagree": 0}, "on_each_pair's_order": {"agree": 1, "disagree": 0}, "mean_difference": 2.5, "mean_absolute_difference_as_percent_of_the_mean_size": 0.8, "mean_absolute_difference_in_changes_between_members_as_percent_of_their_mean_size": 3.5}}}]}